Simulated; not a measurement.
{"subject": "Diffusion of Al along the (20-21)[1-210] symmetric tilt boundary of Ru (hcp)", "series": ["Solutes and the host's own atoms diffusing along the (20-21)[1-210] symmetric tilt boundary of Ru (hcp), in which the moving element changes", "Diffusion of Al along grain boundaries of Ru (hcp), in which the boundary changes", "Diffusion of Al along the (20-21)[1-210] symmetric tilt boundary of metals, in which the host changes"], "method": "Plane-wave PAW r²SCAN, at a cutoff of 450 eV, with no spin–orbit coupling, zero-point energy, tunnelling or entropy. The periodic cell has 132 sites and one defect, 8.1 Å from its images. Its size is fixed, as are the atoms at its second boundary, 12.5 Å away. The perfect crystal's cell has 96 sites, and meshes that are about as dense. A learned potential proposed the defect's forms and the hops between them, some of several atoms at once, within about 4.5 Å of the boundary. An optimiser of ours then relaxed on r²SCAN's forces the forms that might be lowest, and the forms and saddles of the lowest routes, aiming at 0.03 eV/Å, on 5 k-points and with a Gaussian smearing of 0.25 eV. Those runs had no spin. It passed by those of the host's hops that the potential, corrected by the case's DFT results, put about 0.3 eV or more under their route's top. Hops in which atoms pass from site to site in a ring round the cell were left out. Each relaxed hop was traced from end to end, in steps that move no atom by more than about 1 Å, so a short one may have no points but its ends and its top. No frequencies were calculated. Each energy is a single point on 33 k-points, with a search for lower electronic states, extrapolated from a smearing of 0.15 eV. There the program solves a few k-points and interpolates to the rest, and the search's trials take a coarser mesh. The other methods are such single points on r²SCAN's deciding structures, on 33 k-points, scaled to their own volume of Ru: PBEsol (360 eV, lengths × 0.9954) and RPBE (360 eV, lengths × 1.0116). Lengths, charges and moments are r²SCAN's. A route is a chain of hops that carries Al on without end, at least partly along the named direction, and its migration barrier is its highest point over that defect's lowest form. A guest and its vacancy or extra atom travel together, within about half the cell's width, so routes on which they part are left out. Each activation energy counts from the lowest state in its own cell, so where the boundary binds the mover it can have a higher one than the crystal and still carry more. An activation energy adds the cost of forming that defect from the lowest state of Al in the same cell, with the host's atoms taken from or given to the perfect crystal.", "known_errors": "In random cases without a gap, a second search, twice as hard and on another potential, changed the easiest direction's value by 0.03 eV on average (2% of the mean value), and by over 0.1 eV in 4 of 32, and the other direction's by 0.02 eV on average (1% of the mean value), and by over 0.1 eV in 3 of 32. In tests, mostly of metals' grain boundaries, a new search in a cell of about twice the area changed the easiest direction's value by 0.15 eV on average (8% of the mean value), and by over 0.1 eV in 7 of 12, and the other direction's by 0.13 eV on average (6% of the mean value), and by over 0.1 eV in 3 of 11. One ordered boundary or interface at 0 K isn't a real one, which is more disordered and has many routes.", "lab_check": "This sort missed its lab check, of activation energies in metals. Differences between guests in one metal were off by 0.41 eV, or 148% of their measured size. Differences between metals' self-diffusion were off by 0.50 eV, or 54% of their measured size. Most guests' measurements are of the triple product, which includes segregation, and were compared with the route's top over the guest in the perfect crystal. The median of three of our higher-energy boundaries stood for a polycrystal. Each was taken in its easiest direction, though a real polycrystal needs the harder ones too.", "clean_boundary": {"method": "r²SCAN", "crystal": "hcp", "disorientation_deg": 30.73, "energy_J_m2": 1.03, "excess_volume_A": 0.12, "work_of_separation_J_m2": 5.5, "roomiest_hole_radius_A": 2.03, "roomiest_hole_radius_in_the_bulk_A": 1.89, "repeat_in_coincidence_cells": 1, "found_by": "A search of 1,447 trials on interatomic potentials, ranked by the learned PET-MAD, varied the grains' slide, the boundary's number of atoms and its repeat, at the crystal's composition. r²SCAN relaxed the lowest candidates, and this is the lowest of those that ended soundly, or the simplest that ties with it."}, "in_the_perfect_crystal": [{"defect": "Al on a site", "searched": {"PET-MAD": {"starts": 5, "forms": 1}, "r²SCAN": {"forms": 1}}, "forms": [{"form": "A", "Al": {"neighbours_A": {"Ru": [2.66, 2.66, 2.67, 2.67, 2.67, 2.67, 2.72, 2.72, 2.72, 2.72, 2.72, 2.72]}, "next_atom_beyond_those_A": 3.78, "Voronoi_volume_A3": 13.8, "from_the_nearest_Ru_site_A": 0.0, "Bader_charge_e": 2.05}, "over_the_lowest_form_eV": {"r²SCAN": 0.0}}], "lowest_form_over_the_lowest_state_of_Al_here_eV": {"r²SCAN": 0.0, "PBEsol": 0.0, "RPBE": 0.0}}, {"defect": "Al in place of Ru, with one Ru vacancy", "searched": {"PET-MAD": {"starts": 40, "forms": 11, "paths": 29}, "r²SCAN": {"forms": 8, "paths": 3, "further_tops_looked_at": 2}}, "forms": [{"form": "A", "Al": {"neighbours_A": {"Ru": [2.63, 2.63, 2.67, 2.67, 2.69, 2.71, 2.71, 2.71, 2.71, 2.75, 2.76]}, "next_atom_beyond_those_A": 3.73, "Voronoi_volume_A3": 15.0, "from_the_nearest_Ru_site_A": 0.06, "Bader_charge_e": 1.97}, "emptiest_Ru_site_before_it_was_emptied": {"neighbours_A": {"Ru": [2.64, 2.64, 2.64, 2.64, 2.64, 2.64, 2.7, 2.7, 2.7, 2.7, 2.7, 2.7]}, "next_atom_beyond_those_A": 3.78, "Voronoi_volume_A3": 13.5}, "nearest_atom_to_that_site_now_A": 2.58, "Al_to_that_A": 2.58, "over_the_lowest_form_eV": {"r²SCAN": 0.0}}, {"form": "B", "Al": {"neighbours_A": {"Ru": [2.65, 2.65, 2.65, 2.65, 2.68, 2.68, 2.68, 2.73, 2.73, 2.75, 2.79]}, "next_atom_beyond_those_A": 3.73, "Voronoi_volume_A3": 15.0, "from_the_nearest_Ru_site_A": 0.04, "Bader_charge_e": 1.96}, "emptiest_Ru_site_before_it_was_emptied": {"neighbours_A": {"Ru": [2.64, 2.64, 2.64, 2.64, 2.64, 2.64, 2.7, 2.7, 2.7, 2.7, 2.7, 2.7]}, "next_atom_beyond_those_A": 3.78, "Voronoi_volume_A3": 13.5}, "nearest_atom_to_that_site_now_A": 2.61, "Al_to_that_A": 2.66, "over_the_lowest_form_eV": {"r²SCAN": 0.08}}], "lowest_form_over_the_lowest_state_of_Al_here_eV": {"r²SCAN": 2.63, "PBEsol": 2.81, "RPBE": 2.46}, "main_hops": [{"hop": 1, "between_forms": ["B", "B"], "atoms_that_move_A": [["Al", 2.62]], "Al_at_the_top": {"neighbours_A": {"Ru": [2.37, 2.44, 2.44, 2.53, 2.86, 2.86, 2.86, 2.86]}, "next_atom_beyond_those_A": 3.48, "Voronoi_volume_A3": 16.9, "Bader_charge_e": 2.01}, "top_over_its_two_ends_eV": {"r²SCAN": [0.86, 0.86]}, "top_over_the_lowest_form_eV": {"r²SCAN": 0.94}}, {"hop": 2, "between_forms": ["B", "B"], "atoms_that_move_A": [["Ru", 2.73]], "Ru_at_the_top": {"neighbours_A": {"Al": [2.4], "Ru": [2.45, 2.45, 2.56, 2.8, 2.8, 2.8, 2.81]}, "next_atom_beyond_those_A": 3.44, "Voronoi_volume_A3": 16.8, "Bader_charge_e": -0.35}, "top_over_its_two_ends_eV": {"r²SCAN": [2.04, 2.04]}, "top_over_the_lowest_form_eV": {"r²SCAN": 2.12}}, {"hop": 3, "between_forms": ["A", "B"], "atoms_that_move_A": [["Ru", 2.63]], "Ru_at_the_top": {"neighbours_A": {"Ru": [2.42, 2.47, 2.47], "Al": [2.46]}, "next_atom_beyond_those_A": 2.91, "Voronoi_volume_A3": 17.3, "Bader_charge_e": -0.31}, "top_over_its_two_ends_eV": {"r²SCAN": [2.12, 2.04]}, "top_over_the_lowest_form_eV": {"r²SCAN": 2.12}}], "lowest_route_in_any_direction": {"hops_in_a_repeat": 5, "repeat_A": 2.7, "highest_hop": 3, "migration_barrier_eV": {"r²SCAN": 2.12, "PBEsol": 2.23, "RPBE": 1.97}}}, {"defect": "Al as an interstitial, or on a site beside an interstitial Ru atom", "not_calculated": "The learned potential put this defect's forms, and any routes that it found, over 1 eV above another's."}], "at_the_boundary": [{"defect": "Al on a site", "searched": {"PET-MAD": {"starts": 25, "forms": 9}, "r²SCAN": {"forms": 2}}, "forms": [{"form": "A", "Al": {"height_A": 0.0, "neighbours_A": {"Ru": [2.69, 2.69, 2.71, 2.71, 2.72, 2.72, 2.78, 2.78, 2.81, 2.81, 2.82, 2.82]}, "next_atom_beyond_those_A": 3.83, "Voronoi_volume_A3": 15.0, "from_the_nearest_Ru_site_A": 0.03, "Bader_charge_e": 1.86}, "over_the_lowest_form_eV": {"r²SCAN": 0.0}}], "lowest_form_over_the_lowest_state_of_Al_here_eV": {"r²SCAN": 0.0, "PBEsol": 0.0, "RPBE": 0.0}}, {"defect": "Al in place of Ru, with one Ru vacancy", "searched": {"PET-MAD": {"starts": 198, "forms": 173, "paths": 295}, "r²SCAN": {"forms": 28, "paths": 15, "further_tops_looked_at": 8}}, "forms": [{"form": "A", "Al": {"height_A": 0.03, "neighbours_A": {"Ru": [2.69, 2.7, 2.7, 2.73, 2.73, 2.74, 2.74, 2.78, 2.78, 2.79, 2.81]}, "next_atom_beyond_those_A": 3.79, "Voronoi_volume_A3": 15.6, "from_the_nearest_Ru_site_A": 0.06, "Bader_charge_e": 1.75}, "emptiest_Ru_site_before_it_was_emptied": {"height_A": 1.18, "neighbours_A": {"Ru": [2.35, 2.59, 2.59, 2.62, 2.62, 2.66, 2.66, 2.7, 2.7, 2.73]}, "next_atom_beyond_those_A": 3.58, "Voronoi_volume_A3": 13.9}, "nearest_atom_to_that_site_now_A": 2.06, "Al_to_that_A": 2.67, "over_the_lowest_form_eV": {"r²SCAN": 0.0}}, {"form": "B", "Al": {"height_A": 0.01, "neighbours_A": {"Ru": [2.68, 2.69, 2.7, 2.7, 2.71, 2.73, 2.78, 2.78, 2.78, 2.79, 2.82, 2.82]}, "next_atom_beyond_those_A": 3.8, "Voronoi_volume_A3": 14.9, "from_the_nearest_Ru_site_A": 0.03, "Bader_charge_e": 1.87}, "emptiest_Ru_site_before_it_was_emptied": {"height_A": 1.18, "neighbours_A": {"Ru": [2.35, 2.59, 2.59, 2.62, 2.62, 2.66, 2.66, 2.7, 2.7, 2.73]}, "next_atom_beyond_those_A": 3.58, "Voronoi_volume_A3": 13.9}, "nearest_atom_to_that_site_now_A": 2.14, "Al_to_that_A": 3.81, "over_the_lowest_form_eV": {"r²SCAN": 0.0}}, {"form": "C", "Al": {"height_A": 0.03, "neighbours_A": {"Ru": [2.65, 2.78, 2.78, 2.81, 2.81, 2.95, 2.95, 2.97, 2.98]}, "next_atom_beyond_those_A": 3.31, "Voronoi_volume_A3": 18.4, "from_the_nearest_Ru_site_A": 1.15, "Bader_charge_e": 1.51}, "emptiest_Ru_site_before_it_was_emptied": {"height_A": 1.18, "neighbours_A": {"Ru": [2.35, 2.59, 2.59, 2.62, 2.62, 2.66, 2.66, 2.7, 2.7, 2.73]}, "next_atom_beyond_those_A": 3.58, "Voronoi_volume_A3": 13.9}, "nearest_atom_to_that_site_now_A": 1.22, "Al_to_that_A": 1.22, "over_the_lowest_form_eV": {"r²SCAN": 0.11}}, {"form": "D", "Al": {"height_A": 1.28, "neighbours_A": {"Ru": [2.43, 2.54, 2.56, 2.57, 2.6, 2.63, 2.64, 2.73, 2.75, 2.75]}, "next_atom_beyond_those_A": 3.57, "Voronoi_volume_A3": 13.8, "from_the_nearest_Ru_site_A": 0.11, "Bader_charge_e": 1.99}, "emptiest_Ru_site_before_it_was_emptied": {"height_A": 1.18, "neighbours_A": {"Ru": [2.35, 2.59, 2.59, 2.62, 2.62, 2.66, 2.66, 2.7, 2.7, 2.73]}, "next_atom_beyond_those_A": 3.58, "Voronoi_volume_A3": 13.9}, "nearest_atom_to_that_site_now_A": 2.08, "Al_to_that_A": 3.64, "over_the_lowest_form_eV": {"r²SCAN": 0.46}}, {"form": "E", "Al": {"height_A": 0.02, "neighbours_A": {"Ru": [2.62, 2.63, 2.65, 2.65, 2.65, 2.65, 2.67, 2.68, 2.68, 2.75, 2.81]}, "next_atom_beyond_those_A": 3.67, "Voronoi_volume_A3": 14.6, "from_the_nearest_Ru_site_A": 0.04, "Bader_charge_e": 1.99}, "emptiest_Ru_site_before_it_was_emptied": {"height_A": 1.33, "neighbours_A": {"Ru": [2.62, 2.62, 2.63, 2.64, 2.65, 2.65, 2.66, 2.66, 2.66, 2.7, 2.7]}, "next_atom_beyond_those_A": 3.62, "Voronoi_volume_A3": 13.9}, "nearest_atom_to_that_site_now_A": 2.59, "Al_to_that_A": 2.67, "over_the_lowest_form_eV": {"r²SCAN": 0.67}}, {"form": "F", "Al": {"height_A": 1.3, "neighbours_A": {"Ru": [2.61, 2.62, 2.64, 2.68, 2.69, 2.69, 2.69, 2.7, 2.7, 2.7]}, "next_atom_beyond_those_A": 3.63, "Voronoi_volume_A3": 15.2, "from_the_nearest_Ru_site_A": 0.07, "Bader_charge_e": 1.88}, "emptiest_Ru_site_before_it_was_emptied": {"height_A": 0.0, "neighbours_A": {"Ru": [2.64, 2.64, 2.66, 2.66, 2.66, 2.66, 2.66, 2.66, 2.66, 2.66, 2.7, 2.7]}, "next_atom_beyond_those_A": 3.72, "Voronoi_volume_A3": 13.4}, "nearest_atom_to_that_site_now_A": 2.58, "Al_to_that_A": 2.61, "over_the_lowest_form_eV": {"r²SCAN": 0.98}}, {"form": "G", "Al": {"height_A": 0.0, "neighbours_A": {"Ru": [2.59, 2.63, 2.63, 2.63, 2.65, 2.65, 2.68, 2.68, 2.72, 2.72, 2.86]}, "next_atom_beyond_those_A": 3.61, "Voronoi_volume_A3": 14.4, "from_the_nearest_Ru_site_A": 0.11, "Bader_charge_e": 2.01, "moment_muB": 0.0}, "emptiest_Ru_site_before_it_was_emptied": {"height_A": 0.0, "neighbours_A": {"Ru": [2.64, 2.64, 2.66, 2.66, 2.66, 2.66, 2.66, 2.66, 2.66, 2.66, 2.7, 2.7]}, "next_atom_beyond_those_A": 3.72, "Voronoi_volume_A3": 13.4}, "nearest_atom_to_that_site_now_A": 2.57, "Al_to_that_A": 2.68, "over_the_lowest_form_eV": {"r²SCAN": 1.26}}], "lowest_form_over_the_lowest_state_of_Al_here_eV": {"r²SCAN": 1.86, "PBEsol": 1.94, "RPBE": 1.71}, "main_hops": [{"hop": 1, "between_forms": ["C", "D"], "atoms_that_move_A": [["Ru", 2.7], ["Al", 1.26]], "Al_at_the_top": {"height_A": 0.96, "neighbours_A": {"Ru": [2.53, 2.6, 2.64, 2.65, 2.66, 2.66, 2.76, 2.79, 2.83, 2.9]}, "next_atom_beyond_those_A": 3.4, "Voronoi_volume_A3": 15.6, "Bader_charge_e": 1.94}, "top_over_its_two_ends_eV": {"r²SCAN": [1.06, 0.71]}, "top_over_the_lowest_form_eV": {"r²SCAN": 1.17}}, {"hop": 2, "between_forms": ["F", "E"], "atoms_that_move_A": [["Al", 2.61]], "Al_at_the_top": {"height_A": 0.74, "neighbours_A": {"Ru": [2.39, 2.43, 2.44, 2.57]}, "next_atom_beyond_those_A": 2.83, "Voronoi_volume_A3": 17.1, "Bader_charge_e": 1.96}, "top_over_its_two_ends_eV": {"r²SCAN": [0.77, 1.08]}, "top_over_the_lowest_form_eV": {"r²SCAN": 1.75}}, {"hop": 3, "between_forms": ["G", "one that isn't listed"], "atoms_that_move_A": [["Ru", 2.48]], "Ru_at_the_top": {"height_A": 0.0, "neighbours_A": {"Ru": [2.43, 2.52, 2.52, 2.58, 2.84, 2.85, 2.99, 3.0]}, "next_atom_beyond_those_A": 3.49, "Voronoi_volume_A3": 17.7, "Bader_charge_e": 0.07, "moment_muB": 0.49}, "top_over_the_lowest_form_eV": {"r²SCAN": 2.52}}, {"hop": 4, "between_forms": ["one that isn't listed", "one that isn't listed"], "atoms_that_move_A": [["Ru", 2.63]], "Ru_at_the_top": {"height_A": 1.15, "neighbours_A": {"Ru": [2.44, 2.51, 2.54, 2.74, 2.8, 2.87, 2.95], "Al": [2.49]}, "next_atom_beyond_those_A": 3.37, "Voronoi_volume_A3": 16.9, "Bader_charge_e": -0.34}, "top_over_the_lowest_form_eV": {"r²SCAN": 2.53}}, {"hop": 5, "between_forms": ["G", "E"], "atoms_that_move_A": [["Ru", 2.65]], "Ru_at_the_top": {"height_A": 0.67, "neighbours_A": {"Ru": [2.37, 2.38, 2.45, 2.77, 2.87, 2.93], "Al": [2.68]}, "next_atom_beyond_those_A": 3.06, "Voronoi_volume_A3": 17.0, "Bader_charge_e": -0.09}, "top_over_its_two_ends_eV": {"r²SCAN": [1.34, 1.93]}, "top_over_the_lowest_form_eV": {"r²SCAN": 2.6}}], "lowest_route_along_[1-210]": {"hops_in_a_repeat": 5, "repeat_A": {"[1-210]": 2.7, "[10-1-4]": 0.0}, "highest_hop": 1, "migration_barrier_eV": {"r²SCAN": 1.17, "PBEsol": 1.25, "RPBE": 1.11}}, "lowest_route_along_[10-1-4]": {"hops_in_a_repeat": 18, "repeat_A": {"[1-210]": 1.35, "[10-1-4]": 8.84}, "highest_hop": 5, "migration_barrier_eV": {"r²SCAN": 2.6, "PBEsol": 2.81, "RPBE": 2.46}}}, {"defect": "Al as an interstitial, or on a site beside an interstitial Ru atom", "not_calculated": "The learned potential put this defect's forms, and any routes that it found, over 1 eV above another's."}], "result": {"in the perfect crystal": {"carried_in_r²SCAN_by": "Al in place of Ru, with one Ru vacancy", "activation_energy_eV": {"r²SCAN": 4.75, "PBEsol": 5.04, "RPBE": 4.43}}, "along [1-210]": {"carried_in_r²SCAN_by": "Al in place of Ru, with one Ru vacancy", "activation_energy_eV": {"r²SCAN": 3.03, "PBEsol": 3.2, "RPBE": 2.82}}, "along [10-1-4]": {"carried_in_r²SCAN_by": "Al in place of Ru, with one Ru vacancy", "activation_energy_eV": {"r²SCAN": 4.45, "PBEsol": 4.75, "RPBE": 4.17}}, "easiest_top_over_the_lowest_state_in_the_perfect_crystal_eV": {"r²SCAN": 2.42, "PBEsol": 2.56, "RPBE": 2.24}, "easiest_direction_less_the_perfect_crystal_eV": {"r²SCAN": -1.73, "PBEsol": -1.84, "RPBE": -1.62}, "with_the_segregation_energy_counted": {"about": "That difference plus the segregation energy is the change in the activation energy of the flux of Al, while it's dilute and in equilibrium with the perfect crystal. A strongly bound one soon fills its sites, and then gains less.", "easiest_direction_less_the_perfect_crystal_eV": {"r²SCAN": -2.33, "PBEsol": -2.47, "RPBE": -2.19}, "agreement": "The methods agree on the sign. In r²SCAN, PBEsol and RPBE that flux has a lower activation energy along the boundary. They span 0.28 eV, or 11% of the largest."}, "log10_rates": {"about": "The common logarithm of (kT/h) exp(−E/kT), per second, with that activation energy as E. The prefactor is assumed, and entropies and correlation are left out, so it may be off by a few powers of ten.", "at_100_C": {"easiest direction": {"r²SCAN": -28.0, "PBEsol": -30.3, "RPBE": -25.2, "spread": 5.1}, "perfect crystal": {"r²SCAN": -51.3, "PBEsol": -55.2, "RPBE": -46.9, "spread": 8.3}}, "at_400_C": {"easiest direction": {"r²SCAN": -9.5, "PBEsol": -10.8, "RPBE": -8.0, "spread": 2.8}, "perfect crystal": {"r²SCAN": -22.4, "PBEsol": -24.6, "RPBE": -20.0, "spread": 4.6}}}}, "structures": {"of": "Al in place of Ru, with one Ru vacancy, at the boundary, relaxed in r²SCAN", "cell_A": [[8.1123, 0.0, 0.0], [-4.0562, 8.8405, 0.0], [0.0, 0.0, 25.0707]], "boundary_at_z_A": 12.54, "symbols": "Ru Ru Ru Ru Ru Ru Ru Ru Ru Ru Ru Ru Ru Ru Ru Ru Ru Ru Ru Ru Ru Ru Ru Ru Ru Ru Ru Ru Ru Ru Ru Ru Ru Ru Ru Ru Ru Ru Ru Ru Ru Ru Ru Ru Ru Ru Ru Ru Ru Ru Ru Ru Ru Ru Ru Ru Ru Ru Ru Ru Ru Ru Ru Ru Ru Ru Ru Ru Ru Ru Ru Ru Ru Ru Ru Ru Ru Ru Ru Ru Ru Ru Ru Ru Ru Ru Ru Ru Ru Ru Ru Ru Ru Ru Ru Ru Ru Ru Ru Ru Ru Ru Ru Ru Ru Ru Ru Ru Ru Ru Ru Ru Ru Ru Ru Ru Ru Ru Ru Ru Ru Ru Ru Ru Ru Ru Ru Ru Ru Ru Al", "lowest_form_A": [[1.35, 8.22, 0.0], [1.35, 1.65, 0.0], [1.35, 4.11, 1.18], [0.0, 6.35, 1.33], [0.0, 6.35, 23.74], [1.35, 4.11, 23.9], [4.06, 8.22, 0.0], [4.06, 1.65, 0.0], [4.06, 4.11, 1.18], [2.7, 6.35, 1.33], [2.7, 6.35, 23.74], [4.06, 4.11, 23.9], [6.76, 8.22, 0.0], [6.76, 1.65, 0.0], [6.76, 4.11, 1.18], [5.41, 6.35, 1.33], [5.41, 6.35, 23.74], [6.76, 4.11, 23.9], [1.35, 0.01, 2.21], [0.0, 2.25, 2.38], [-0.0, 4.72, 3.4], [1.35, 7.0, 3.52], [-0.0, 0.62, 4.5], [1.36, 2.87, 4.67], [1.35, 5.36, 5.62], [0.0, 7.62, 5.82], [1.35, 1.24, 6.74], [0.0, 3.5, 6.92], [-0.0, 5.98, 7.9], [1.35, 8.24, 8.08], [-0.0, 1.86, 9.03], [1.34, 4.13, 9.17], [1.33, 6.6, 10.17], [0.0, 8.88, 10.33], [1.3, 2.53, 11.25], [-0.0, 0.6, 12.54], [-0.0, 4.6, 13.42], [1.36, 2.46, 13.86], [-0.0, 8.84, 14.74], [1.34, 6.55, 14.87], [1.33, 4.1, 15.86], [-0.0, 1.82, 16.04], [1.35, 8.21, 17.0], [-0.0, 5.96, 17.16], [0.0, 3.48, 18.13], [1.35, 1.22, 18.33], [0.0, 7.6, 19.26], [1.35, 5.34, 19.44], [1.35, 2.86, 20.4], [-0.0, 0.6, 20.58], [1.35, 6.99, 21.54], [-0.0, 4.71, 21.67], [-0.0, 2.24, 22.7], [1.35, 0.0, 22.86], [4.05, 0.01, 2.21], [2.7, 2.25, 2.38], [2.7, 4.72, 3.4], [4.06, 7.0, 3.53], [2.7, 0.62, 4.49], [4.06, 2.87, 4.68], [4.05, 5.36, 5.63], [2.7, 7.62, 5.82], [4.05, 1.24, 6.75], [2.69, 3.51, 6.95], [2.69, 6.0, 7.9], [4.06, 8.24, 8.06], [2.7, 1.88, 9.04], [4.06, 4.14, 9.17], [4.05, 6.62, 10.17], [2.7, 8.85, 10.34], [4.05, 2.49, 11.22], [2.7, 4.74, 11.35], [2.67, 0.65, 12.53], [2.7, 7.18, 12.53], [2.72, 4.7, 13.69], [4.05, 2.46, 13.87], [2.69, 8.8, 14.74], [4.05, 6.55, 14.89], [4.06, 4.1, 15.92], [2.7, 1.84, 16.06], [4.06, 8.2, 17.01], [2.69, 5.96, 17.16], [2.7, 3.48, 18.13], [4.05, 1.22, 18.33], [2.7, 7.6, 19.25], [4.05, 5.34, 19.44], [4.06, 2.86, 20.4], [2.7, 0.6, 20.58], [4.06, 6.99, 21.54], [2.7, 4.71, 21.67], [2.7, 2.25, 22.7], [4.05, 0.0, 22.86], [6.76, 0.01, 2.21], [5.41, 2.25, 2.38], [5.41, 4.72, 3.4], [6.76, 7.0, 3.52], [5.4, 0.62, 4.49], [6.76, 2.87, 4.67], [6.76, 5.36, 5.62], [5.41, 7.62, 5.82], [6.76, 1.24, 6.74], [5.42, 3.51, 6.95], [5.42, 6.0, 7.9], [6.76, 8.24, 8.08], [5.41, 1.88, 9.04], [6.78, 4.13, 9.17], [6.78, 6.6, 10.17], [5.42, 8.85, 10.34], [6.8, 2.53, 11.25], [5.42, 4.74, 11.35], [5.44, 0.65, 12.54], [5.4, 7.18, 12.53], [5.39, 4.7, 13.69], [6.75, 2.46, 13.86], [5.42, 8.8, 14.74], [6.77, 6.55, 14.87], [6.78, 4.1, 15.86], [5.41, 1.84, 16.06], [6.76, 8.21, 17.0], [5.42, 5.96, 17.16], [5.42, 3.48, 18.13], [6.76, 1.22, 18.33], [5.41, 7.6, 19.25], [6.76, 5.34, 19.44], [6.76, 2.86, 20.4], [5.41, 0.6, 20.58], [6.76, 6.99, 21.54], [5.41, 4.71, 21.67], [5.41, 2.25, 22.7], [6.76, 0.0, 22.86], [-0.0, 7.14, 12.51]], "top_of_the_easiest_route_A": [[1.35, 8.22, 0.0], [1.35, 1.65, 0.0], [1.35, 4.11, 1.18], [0.0, 6.35, 1.33], [0.0, 6.35, 23.74], [1.35, 4.11, 23.9], [4.06, 8.22, 0.0], [4.06, 1.65, 0.0], [4.06, 4.11, 1.18], [2.7, 6.35, 1.33], [2.7, 6.35, 23.74], [4.06, 4.11, 23.9], [6.76, 8.22, 0.0], [6.76, 1.65, 0.0], [6.76, 4.11, 1.18], [5.41, 6.35, 1.33], [5.41, 6.35, 23.74], [6.76, 4.11, 23.9], [1.35, -0.0, 2.21], [0.0, 2.24, 2.37], [0.0, 4.71, 3.4], [1.36, 6.99, 3.53], [0.01, 0.61, 4.49], [1.36, 2.86, 4.67], [1.36, 5.34, 5.63], [0.01, 7.6, 5.82], [1.36, 1.22, 6.74], [0.02, 3.48, 6.93], [0.02, 5.96, 7.9], [1.36, 8.21, 8.07], [0.02, 1.85, 9.03], [1.38, 4.12, 9.2], [1.37, 6.58, 10.2], [0.01, 8.78, 10.37], [1.34, 2.46, 11.24], [0.02, 0.6, 12.54], [0.05, 7.12, 12.58], [1.29, 2.42, 13.88], [-0.03, 8.86, 14.73], [1.3, 6.68, 14.94], [1.33, 4.13, 15.91], [-0.03, 1.86, 16.06], [1.34, 8.27, 17.04], [-0.01, 5.98, 17.18], [-0.01, 3.5, 18.14], [1.34, 1.23, 18.33], [-0.02, 7.62, 19.26], [1.34, 5.36, 19.45], [1.34, 2.87, 20.4], [-0.01, 0.62, 20.58], [1.35, 7.0, 21.55], [-0.01, 4.72, 21.67], [-0.0, 2.25, 22.69], [1.35, 0.01, 22.86], [4.06, -0.0, 2.21], [2.71, 2.24, 2.37], [2.71, 4.71, 3.4], [4.06, 6.99, 3.53], [2.71, 0.61, 4.49], [4.07, 2.86, 4.67], [4.06, 5.34, 5.63], [2.71, 7.6, 5.82], [4.07, 1.21, 6.75], [2.71, 3.49, 6.95], [2.72, 5.97, 7.89], [4.08, 8.22, 8.06], [2.72, 1.83, 9.04], [4.09, 4.1, 9.14], [4.08, 6.6, 10.18], [2.72, 8.81, 10.34], [4.07, 2.46, 11.2], [2.83, 4.71, 11.4], [2.68, 0.62, 12.54], [2.71, 7.22, 12.52], [1.67, 4.81, 13.41], [3.99, 2.52, 13.83], [2.68, 8.85, 14.74], [4.0, 6.57, 14.85], [4.02, 4.14, 15.89], [2.67, 1.86, 16.04], [4.04, 8.21, 17.0], [2.68, 5.98, 17.18], [2.68, 3.5, 18.12], [4.03, 1.24, 18.33], [2.69, 7.62, 19.26], [4.04, 5.35, 19.44], [4.05, 2.87, 20.4], [2.69, 0.62, 20.58], [4.05, 7.0, 21.55], [2.7, 4.72, 21.67], [2.7, 2.25, 22.69], [4.05, 0.0, 22.86], [6.76, -0.0, 2.21], [5.41, 2.24, 2.37], [5.41, 4.71, 3.4], [6.76, 6.99, 3.53], [5.41, 0.61, 4.49], [6.77, 2.86, 4.67], [6.77, 5.34, 5.63], [5.42, 7.6, 5.82], [6.77, 1.22, 6.74], [5.43, 3.49, 6.94], [5.43, 5.97, 7.89], [6.78, 8.21, 8.07], [5.42, 1.83, 9.02], [6.78, 4.11, 9.16], [6.78, 6.57, 10.21], [5.43, 8.82, 10.34], [6.77, 2.44, 11.21], [5.39, 4.7, 11.38], [5.4, 0.64, 12.55], [5.42, 7.18, 12.55], [5.41, 4.73, 13.73], [6.78, 2.49, 13.85], [5.39, 8.75, 14.75], [6.78, 6.58, 14.86], [6.76, 4.14, 15.88], [5.38, 1.87, 16.03], [6.75, 8.22, 17.0], [5.39, 5.98, 17.18], [5.39, 3.51, 18.09], [6.75, 1.24, 18.33], [5.4, 7.62, 19.26], [6.74, 5.35, 19.44], [6.75, 2.87, 20.4], [5.4, 0.62, 20.58], [6.75, 7.0, 21.55], [5.4, 4.72, 21.67], [5.4, 2.25, 22.69], [6.75, 0.0, 22.86], [-0.07, 4.67, 11.58]]}, "run_times": ["search for forms and paths on the learned potential PET-MAD, 18 runs (95 to 132 atoms): 2 to 2,809 s each on 8 vCPUs (AMD EPYC, Intel Xeon).", "search for forms and paths on the learned potential PET-MAD, 2 runs (131 to 133 atoms): 902 to 8,018 s each on 16 vCPUs (AMD EPYC).", "force constants on the learned potential PET-MAD, from which DFT's optimiser starts, 10 runs (131 to 132 atoms): 50 to 253 s each on 8 vCPUs (AMD EPYC, Intel Xeon).", "r²SCAN relaxations of forms, paths and saddles in the DFT code, 13 runs (131 to 132 atoms): 11 to 180 s each on one H100.", "r²SCAN single point, with a search for lower electronic states, in the DFT code, 13 runs (131 to 132 atoms): 45 to 69 s each on one H100.", "PBEsol stresses of the perfect crystal, for its lattice, in the DFT code (2 atoms): 13 s on 16 vCPUs (AMD EPYC).", "PBEsol single point, with a search for lower electronic states, in the DFT code, 5 runs (131 to 132 atoms): 20 to 24 s each on one H100.", "RPBE stresses of the perfect crystal, for its lattice, in the DFT code (2 atoms): 13 s on 16 vCPUs (AMD EPYC).", "RPBE single point, with a search for lower electronic states, in the DFT code, 5 runs (131 to 132 atoms): 24 to 26 s each on one H100.", "r²SCAN single point, with a search for lower electronic states, in the DFT code (132 atoms): 42 s on one H200.", "PBEsol single point, with a search for lower electronic states, in the DFT code (132 atoms): 19 s on one H200.", "RPBE single point, with a search for lower electronic states, in the DFT code (132 atoms): 22 s on one H200.", "r²SCAN relaxations of forms, paths and saddles in the DFT code, 12 runs (95 to 96 atoms): 205 to 770 s each on 8 vCPUs (AMD EPYC 9755, Intel Xeon Platinum 8488C).", "r²SCAN single point, with a search for lower electronic states, in the DFT code, 7 runs (95 to 96 atoms): 676 to 1,257 s each on 8 vCPUs (AMD EPYC, AMD EPYC 9755).", "PBEsol single point, with a search for lower electronic states, in the DFT code, 5 runs (95 to 96 atoms): 238 to 498 s each on 8 vCPUs (AMD EPYC, AMD EPYC 9755).", "RPBE single point, with a search for lower electronic states, in the DFT code, 5 runs (95 to 96 atoms): 251 to 616 s each on 8 vCPUs (AMD EPYC, AMD EPYC 9755)."]}